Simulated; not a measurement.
{"series": "Solutes and the host's own atoms diffusing along the Σ17 (410)[001] symmetric tilt boundary of Ag (fcc)", "what_changes": "the moving element", "about": "These values are gathered from the members' own records, and the series may have further members that aren't given here. A pair of members is compared in the methods that have both. The methods disagree on it if two put it in opposite orders, each by more than any stated margin, and it's otherwise too close to tell if one is within that margin. Signs are counted likewise. A percentage is null where the mean size is within the margin. Agreement between methods doesn't show that they're right.", "quantities": [{"quantity": "activation energy in the easiest direction, in eV", "methods_and_checks": ["r²SCAN forms and saddles in the DFT code, from a learned potential's search, with the other methods as single points on those structures, scaled to their own lattices. They're at 0 K, with one defect in a small periodic cell. Each activation energy counts from the lowest state in its own cell, so a boundary that binds the mover can have a higher one than the crystal and still carry more. H, B, C, N and O were made to travel only as interstitials. This sort missed its lab check, of activation energies in metals. Differences between guests in one metal were off by 0.41 eV, or 148% of their measured size. Differences between metals' self-diffusion were off by 0.50 eV, or 54% of their measured size. Most guests' measurements are of the triple product, which includes segregation, and were compared with the route's top over the guest in the perfect crystal. The median of three of our higher-energy boundaries stood for a polycrystal. Each was taken in its easiest direction, though a real polycrystal needs the harder ones too."], "members": [{"member": "H", "r²SCAN": 0.12, "PBEsol": 0.12, "RPBE": 0.12}, {"member": "C", "r²SCAN": 0.35, "PBEsol": 0.37, "RPBE": 0.31}, {"member": "O", "r²SCAN": 0.29, "PBEsol": 0.24, "RPBE": 0.26}, {"member": "Ag's own atoms", "r²SCAN": 0.2, "PBEsol": 0.26, "RPBE": 0.22}], "agreement": {"margin": 0.05, "all methods": {"on_each_member's_sign": {"agree": 4, "disagree": 0}, "on_each_pair's_order": {"agree": 4, "disagree": 0, "too_close_to_tell": 2}}, "PBEsol against r²SCAN": {"on_each_member's_sign": {"agree": 4, "disagree": 0}, "on_each_pair's_order": {"agree": 5, "disagree": 0, "too_close_to_tell": 1}, "mean_difference": 0.0075, "mean_absolute_difference_as_percent_of_the_mean_size": 13.5, "mean_absolute_difference_in_changes_between_members_as_percent_of_their_mean_size": 44.9}, "RPBE against r²SCAN": {"on_each_member's_sign": {"agree": 4, "disagree": 0}, "on_each_pair's_order": {"agree": 4, "disagree": 0, "too_close_to_tell": 2}, "mean_difference": -0.0125, "mean_absolute_difference_as_percent_of_the_mean_size": 9.4, "mean_absolute_difference_in_changes_between_members_as_percent_of_their_mean_size": 26.9}}}, {"quantity": "segregation energy of the lowest state, in eV (negative where it's bound)", "methods_and_checks": ["r²SCAN forms and saddles in the DFT code, from a learned potential's search, with the other methods as single points on those structures, scaled to their own lattices. They're at 0 K, with one defect in a small periodic cell. Each activation energy counts from the lowest state in its own cell, so a boundary that binds the mover can have a higher one than the crystal and still carry more. H, B, C, N and O were made to travel only as interstitials. This sort missed its lab check, of activation energies in metals. Differences between guests in one metal were off by 0.41 eV, or 148% of their measured size. Differences between metals' self-diffusion were off by 0.50 eV, or 54% of their measured size. Most guests' measurements are of the triple product, which includes segregation, and were compared with the route's top over the guest in the perfect crystal. The median of three of our higher-energy boundaries stood for a polycrystal. Each was taken in its easiest direction, though a real polycrystal needs the harder ones too."], "members": [{"member": "H", "r²SCAN": -0.27, "PBEsol": -0.24, "RPBE": -0.23}, {"member": "C", "r²SCAN": -0.63, "PBEsol": -0.69, "RPBE": -0.47}, {"member": "O", "r²SCAN": -0.91, "PBEsol": -1.04, "RPBE": -0.8}], "agreement": {"margin": 0.05, "all methods": {"on_each_member's_sign": {"agree": 3, "disagree": 0}, "on_each_pair's_order": {"agree": 3, "disagree": 0}}, "PBEsol against r²SCAN": {"on_each_member's_sign": {"agree": 3, "disagree": 0}, "on_each_pair's_order": {"agree": 3, "disagree": 0}, "mean_difference": -0.0533, "mean_absolute_difference_as_percent_of_the_mean_size": 12.2, "mean_absolute_difference_in_changes_between_members_as_percent_of_their_mean_size": 25.0}, "RPBE against r²SCAN": {"on_each_member's_sign": {"agree": 3, "disagree": 0}, "on_each_pair's_order": {"agree": 3, "disagree": 0}, "mean_difference": 0.103, "mean_absolute_difference_as_percent_of_the_mean_size": 17.1, "mean_absolute_difference_in_changes_between_members_as_percent_of_their_mean_size": 18.8}}}, {"quantity": "activation energy in the easiest direction less the perfect crystal's, in eV", "methods_and_checks": ["r²SCAN forms and saddles in the DFT code, from a learned potential's search, with the other methods as single points on those structures, scaled to their own lattices. They're at 0 K, with one defect in a small periodic cell. Each activation energy counts from the lowest state in its own cell, so a boundary that binds the mover can have a higher one than the crystal and still carry more. H, B, C, N and O were made to travel only as interstitials. This sort missed its lab check, of activation energies in metals. Differences between guests in one metal were off by 0.41 eV, or 148% of their measured size. Differences between metals' self-diffusion were off by 0.50 eV, or 54% of their measured size. Most guests' measurements are of the triple product, which includes segregation, and were compared with the route's top over the guest in the perfect crystal. The median of three of our higher-energy boundaries stood for a polycrystal. Each was taken in its easiest direction, though a real polycrystal needs the harder ones too."], "members": [{"member": "H", "r²SCAN": -0.06, "PBEsol": -0.13, "RPBE": -0.02}, {"member": "C", "r²SCAN": -0.5, "PBEsol": -0.57, "RPBE": -0.4}, {"member": "O", "r²SCAN": -0.18, "PBEsol": -0.23, "RPBE": -0.1}, {"member": "Ag's own atoms", "r²SCAN": -1.24, "PBEsol": -1.45, "RPBE": -0.96}], "agreement": {"margin": 0.05, "all methods": {"on_each_member's_sign": {"agree": 3, "disagree": 0, "too_close_to_tell": 1}, "on_each_pair's_order": {"agree": 6, "disagree": 0}}, "PBEsol against r²SCAN": {"on_each_member's_sign": {"agree": 4, "disagree": 0}, "on_each_pair's_order": {"agree": 6, "disagree": 0}, "mean_difference": -0.1, "mean_absolute_difference_as_percent_of_the_mean_size": 20.2, "mean_absolute_difference_in_changes_between_members_as_percent_of_their_mean_size": 12.4}, "RPBE against r²SCAN": {"on_each_member's_sign": {"agree": 3, "disagree": 0, "too_close_to_tell": 1}, "on_each_pair's_order": {"agree": 6, "disagree": 0}, "mean_difference": 0.125, "mean_absolute_difference_as_percent_of_the_mean_size": 25.3, "mean_absolute_difference_in_changes_between_members_as_percent_of_their_mean_size": 19.2}}}, {"quantity": "activation energy of that mover's dilute flux in the easiest direction less the perfect crystal's, in eV (with the segregation energy counted)", "methods_and_checks": ["r²SCAN forms and saddles in the DFT code, from a learned potential's search, with the other methods as single points on those structures, scaled to their own lattices. They're at 0 K, with one defect in a small periodic cell. Each activation energy counts from the lowest state in its own cell, so a boundary that binds the mover can have a higher one than the crystal and still carry more. H, B, C, N and O were made to travel only as interstitials. This sort missed its lab check, of activation energies in metals. Differences between guests in one metal were off by 0.41 eV, or 148% of their measured size. Differences between metals' self-diffusion were off by 0.50 eV, or 54% of their measured size. Most guests' measurements are of the triple product, which includes segregation, and were compared with the route's top over the guest in the perfect crystal. The median of three of our higher-energy boundaries stood for a polycrystal. Each was taken in its easiest direction, though a real polycrystal needs the harder ones too."], "members": [{"member": "H", "r²SCAN": -0.33, "PBEsol": -0.37, "RPBE": -0.25}, {"member": "C", "r²SCAN": -1.13, "PBEsol": -1.26, "RPBE": -0.86}, {"member": "O", "r²SCAN": -1.09, "PBEsol": -1.27, "RPBE": -0.9}], "agreement": {"margin": 0.05, "all methods": {"on_each_member's_sign": {"agree": 3, "disagree": 0}, "on_each_pair's_order": {"agree": 2, "disagree": 0, "too_close_to_tell": 1}}, "PBEsol against r²SCAN": {"on_each_member's_sign": {"agree": 3, "disagree": 0}, "on_each_pair's_order": {"agree": 2, "disagree": 0, "too_close_to_tell": 1}, "mean_difference": -0.117, "mean_absolute_difference_as_percent_of_the_mean_size": 13.7, "mean_absolute_difference_in_changes_between_members_as_percent_of_their_mean_size": 17.5}, "RPBE against r²SCAN": {"on_each_member's_sign": {"agree": 3, "disagree": 0}, "on_each_pair's_order": {"agree": 2, "disagree": 0, "too_close_to_tell": 1}, "mean_difference": 0.18, "mean_absolute_difference_as_percent_of_the_mean_size": 21.2, "mean_absolute_difference_in_changes_between_members_as_percent_of_their_mean_size": 23.7}}}]}